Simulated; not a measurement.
{"formula": "Ca6Cu2Si7", "space_group": "C2/m", "property": "Bader charges", "method": {"name": "r²SCAN, with Bader's analysis of the density", "program": "our DFT code", "known_error": "In our tests on over 100 crystals, our DFT code's and VASP's mean charges of an element differed by 0.01 e in the median, and by about 0.3 e at most, in perchlorates, where our DFT code's match a calculation with all the electrons."}, "notes": ["Sites are numbered by element in the order of the structure's list, and are given only where an element's atoms differ by 0.05 e or more.", "A Bader charge is not an oxidation state: in a salt it's usually smaller, and in an alloy it also counts how the atoms share the space.", "Our own script averages the atoms' charges, and gives any maximum of the density on a bond between two like atoms of a non-metal or metalloid to those atoms.", "Electrons between the atoms, as in an electride, count as an atom's unless the density has a maximum there."], "values": {"mean_charges_e": {"Ca": 1.35, "Cu": -0.42, "Si": -1.03}, "charges_of_unlike_sites_e": {"Si1": -0.61, "Si2": -1.27, "Si3": -1.35, "Si4": -0.69}, "mean_basin_volumes_Å3": {"Ca": 14.3, "Cu": 15.7, "Si": 28.1}}, "structure": {"cell": {"a": 13.048, "b": 4.265, "c": 11.291, "beta": 91.58}, "sites": [["Ca", "4i", 0.1939, 0, 0.796], ["Ca", "4i", 0.3608, 0, 0.492], ["Ca", "4i", 0.4698, 0, 0.7971], ["Cu", "4i", 0.1658, 0, 0.1005], ["Si", "2a", 0, 0, 0], ["Si", "4i", 0, 0, 0.6071], ["Si", "4i", 0.1703, 0, 0.3201], ["Si", "4i", 0.3425, 0, 0.0167]], "relaxed_in": "r²SCAN", "starting_structure": "a guess, made by putting other elements into another crystal's structure, and relaxing or resizing it with learned potentials"}, "ground_state": {"method": "r²SCAN", "program": "our DFT code", "energy_above_hull_meV_per_atom": 99, "magnetic_order": "none"}, "run_times": {"this_property": ["Our DFT code, r²SCAN single point with Bader charges (15 atoms, 288 k-points): 43 s on 16 vCPUs (Intel Xeon)."]}}